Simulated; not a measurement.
{"property": "segregation of a dopant, solute or vacancy to a planar fault", "host": "GaP", "host_structure": "zinc-blende", "fault": "antiphase boundary on (1 1 0)", "guest": "Al on a site of Ga, neutral", "series": ["Guests on sites of Ga at the antiphase boundary on (1 1 0) in zinc-blende GaP"], "definition": "A segregation energy is that of the cell with the guest at a site, less that with it at the reference, 8.7 Å from the fault's middle. A negative one means that the fault binds the guest. The two elements change places across the boundary, so that as built like atoms bond, as many of each. As the clean fault relaxed, its two sides moved 0.4 Å sideways from the ideal structure's. The record is for this charge alone, which needn't be the stable one.", "method": "r²SCAN in VASP 6.6.1, with plane waves and PAW, in a fixed periodic cell of 216 sites, in which the faults lie 17 Å apart and the guest 10.9 Å from its images. The learned potential PET-MAD, which knows no charge, relaxed 20 starts, with the guest or its neighbours pushed off each site. r²SCAN relaxed every atom, from each ideal site, shaken and without symmetry. It took the PAW files P, Ga and Al, and our own optimiser moved the atoms. Any Bader charges are critic2's, on VASP's grid, and any moments are within the PAW spheres. The plane waves had a cutoff of 350 eV, with Gaussian smearing of 0.01 eV, and energies are taken to zero width. The k-mesh was 2×2×1, shifted off Γ. Each final structure was run with and without spin, unless it had closed shells and a gap of over 0.4 eV, and the lower state kept. HSE06 and PBEsol repeated the main sites as single points on r²SCAN's structures, at 350 and 350 eV. The structures were scaled by 1.001 for PBEsol, which brings the pure host to that functional's own volume. HSE06 began from r²SCAN's spin, at the one k-point (¼, ¼, ¼) and with a coarser grid for the orbitals, and its energies add r²SCAN's change from those to its own mesh and grid. There is no spin–orbit coupling, and no vibration or temperature. Neighbours are listed out to 2.89 Å, or to 1.22 times the nearest one's distance if that is more. The clean fault's and the perfect crystal's values are from smaller cells, with their own meshes and cutoffs.", "known_errors": "No segregation energy has been checked against a measurement. Wider or longer cells moved ten guests' energies by 0.003 eV (3%) on average, and at most by 0.019. A search with about three times the starts, and harder shakes, changed one of 32 cases drawn at random by over 0.01 eV: an interstitial H, by 0.08. None of those guests had a lone pair. Any checks and tests that are quoted were made in another program, our DFT code, on like cells. On 33 cases in semiconductors, the two programs' segregation energies differed on average by 0.005 eV (2%) in r²SCAN and 0.004 (2%) in HSE06, and at most by 0.04 of 1.5 eV.", "segregation_energy_on_the_site_nearest_the_fault's_middle_eV": {"r2SCAN": 0.329, "HSE06": 0.305, "PBEsol": 0.297}, "agreement": "The methods agree on the sign. They span 0.032, or 10% of their mean size.", "lowest_site_near_the_fault": {"height_ang": -4.86, "segregation_energy_eV": {"r2SCAN": 0.003, "HSE06": 0.003, "PBEsol": 0.003}}, "sites": [{"height_ang": -0.92, "segregation_energy_eV": {"r2SCAN": 0.329, "HSE06": 0.305, "PBEsol": 0.297}, "r2SCAN": {"without_the_guest": {"neighbours_ang": "1 P at 2.362, 2 P at 2.398, 1 Ga at 2.407"}, "neighbours_ang": "1 P at 2.349, 2 P at 2.386, 1 Ga at 2.454", "move_off_the_site_ang": 0.07, "bader_charge_e": 2.0, "gap_on_a_mesh_that_misses_the_band_edges_eV": 1.71}}, {"height_ang": -2.88, "segregation_energy_eV": {"r2SCAN": 0.012, "HSE06": 0.009, "PBEsol": 0.011}, "r2SCAN": {"without_the_guest": {"neighbours_ang": "2 P at 2.364, 1 P at 2.380, 1 P at 2.406"}, "neighbours_ang": "2 P at 2.358, 1 P at 2.373, 1 P at 2.404", "move_off_the_site_ang": 0.0, "bader_charge_e": 2.1, "gap_on_a_mesh_that_misses_the_band_edges_eV": 1.71}}, {"height_ang": -4.86, "segregation_energy_eV": {"r2SCAN": 0.003, "HSE06": 0.003, "PBEsol": 0.003}, "r2SCAN": {"without_the_guest": {"neighbours_ang": "1 P at 2.353, 1 P at 2.359, 2 P at 2.367"}, "neighbours_ang": "1 P at 2.348, 1 P at 2.356, 2 P at 2.362", "move_off_the_site_ang": 0.0, "bader_charge_e": 2.1, "gap_on_a_mesh_that_misses_the_band_edges_eV": 1.72}}, {"height_ang": -6.76, "segregation_energy_eV": {"r2SCAN": 0.0}, "r2SCAN": {"without_the_guest": {"neighbours_ang": "2 P at 2.367, 2 P at 2.375"}, "neighbours_ang": "2 P at 2.362, 2 P at 2.371", "move_off_the_site_ang": 0.0, "bader_charge_e": 2.1, "gap_on_a_mesh_that_misses_the_band_edges_eV": 1.72}}, {"height_ang": 8.7, "role": "the reference", "stands_at_eV": 0.0, "r2SCAN": {"without_the_guest": {"neighbours_ang": "2 P at 2.361, 2 P at 2.368"}, "neighbours_ang": "2 P at 2.356, 2 P at 2.364", "move_off_the_site_ang": 0.0, "bader_charge_e": 2.1, "gap_on_a_mesh_that_misses_the_band_edges_eV": 1.72}}], "relaxation_volume_at_the_reference_from_the_cell's_pressure_r2SCAN_ang3": 0.3, "clean_fault_r2SCAN": {"energy_mJ_per_m2": 569, "expansion_along_the_normal_ang": 0.016, "volume_for_each_site_ang3": 20.44}, "perfect_crystal_r2SCAN": {"space_group": "F-43m (216)", "unstrained_cell_to_which_the_indices_refer": {"a_ang": 5.466, "b_ang": 5.466, "c_ang": 5.466, "alpha": 90.0, "beta": 90.0, "gamma": 90.0}, "bulk_modulus_at_fixed_shape_and_sites_GPa": 91, "unstrained_gap_on_its_own_denser_mesh_eV": 1.9}, "structures_r2SCAN": {"about": "The atoms are those nearest the guest, in Å from it, with z along the fault's normal.", "cell_ang": [[0.0, 10.933, 0.0], [-11.596, 0.0, 0.0], [0.0, 0.0, 34.819]], "at_a_height_of_-0.92_ang": ["Al 0.000 0.000 0.000", "P 0.001 -1.280 -1.969", "P -1.942 1.385 0.009", "P 1.944 1.385 0.009", "Ga 0.000 -1.579 1.878", "P -1.931 2.462 1.941", "P 1.934 2.463 1.941", "Ga 1.936 -2.642 -1.903", "Ga -1.934 -2.643 -1.904", "Ga -3.869 -0.048 0.053", "Ga 3.870 -0.048 0.053", "Ga 0.002 0.078 -3.892", "P 0.001 -0.358 3.908", "Ga -1.935 2.835 -1.913", "Ga 1.939 2.834 -1.913", "P 1.931 -3.007 1.943", "P -1.929 -3.009 1.944", "Ga 0.001 3.881 1.901"], "at_the_reference": ["Al 0.000 0.000 0.000", "P 0.002 1.366 -1.920", "P -0.001 1.366 1.920", "P 1.929 -1.364 0.001", "P -1.929 -1.365 0.000", "Ga 0.001 0.000 -3.847", "Ga -0.002 0.001 3.847", "Ga -3.866 -0.001 0.000", "Ga 3.867 -0.001 0.000", "Ga 1.932 -2.734 1.942", "Ga -1.932 2.733 -1.943", "Ga 1.934 -2.734 -1.940", "Ga 1.932 2.734 1.943", "Ga -1.933 -2.735 -1.942", "Ga 1.934 2.734 -1.943", "Ga -1.935 -2.734 1.941", "Ga -1.934 2.734 1.943"]}, "run_times": ["r²SCAN relaxation of the perfect crystal, in VASP (2 atoms): 101 s on 16 vCPUs (AMD EPYC).", "a search of a boundary's structures on the learned potential PET-MAD (36 atoms): 53 s on 16 vCPUs (AMD EPYC).", "r²SCAN relaxation of a fault, with single points of it and of the perfect crystal, in VASP (36 atoms): 2,203 s on 32 vCPUs (AMD EPYC).", "a search of a guest's sites and forms on the learned potential PET-MAD (216 atoms): 80 s on 16 vCPUs (Intel Xeon).", "r²SCAN runs of the wide cell without a guest, in VASP, 2 runs (216 atoms): 928 to 2,933 s each on 32 vCPUs (AMD EPYC).", "r²SCAN relaxation and single point of a guest at one site, in VASP, 5 runs (216 atoms): 1,257 to 2,043 s each on 32 vCPUs (AMD EPYC, Intel Xeon).", "HSE06 single points on r²SCAN's structures, in VASP, 4 runs (216 atoms): 1,803 to 3,401 s each on 32 vCPUs (AMD EPYC).", "PBEsol search for the perfect crystal's volume, in VASP (2 atoms): 11 s on 16 vCPUs (AMD EPYC).", "PBEsol single points on r²SCAN's structures, in VASP, 4 runs (216 atoms): 239 to 295 s each on 32 vCPUs (AMD EPYC)."]}